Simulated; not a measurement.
{"reaction": "SiF4 + TiCl4 → SiClF3 + TiCl3F", "what": "Exchange of ligands in the gas: F on Si changes places with Cl on the Ti of TiCl4.", "about": "One reaction of two uncharged molecules in the gas. The first is a precursor for atomic layer or chemical vapour deposition, a fragment of one or the product of its earlier exchanges, and the other a co-reactant, etchant, by-product or radical that it may meet. Such reactions run where doses overlap, and are only analogues of those on a surface. The reaction was listed by rule, so the same pair may react faster in another way, and its molecules may never have been made. Each is taken as a monomer, though some, such as BH3 and many of Al's, dimerise. Formulas show which atoms are joined, and no multiple bonds.", "method": {"program": "PySCF 2.15.1, in Gaussian basis sets with density fitting. Elements beyond Kr have scalar-relativistic core potentials, and lighter ones no relativity.", "search": "The learned potential OrbMol-v2 searched each molecule's shapes, conformers and spins. It sought the path from random guesses with the bonds half made, and by drawing the free molecules together, and followed each saddle down on both sides. Isomers of one complex are taken to interconvert freely.", "structures": "The lowest few forms of each molecule and the lowest path's saddles were relaxed in ωB97X-D3(BJ), in def2-TZVP with def2-SVP on C and H. So were that path's intermediates, and the reactants' complex and the deepest one where the potential binds them by over 34 kJ/mol, in one whole spin. That functional also gave the harmonic vibrations (by finite differences), the dipoles, the Mayer bond orders and the Hirshfeld charges, whose free atoms are spherical, spin-restricted Hartree–Fock ones.", "energies": "Single points on those structures in def2-TZVPD, with no counterpoise correction. ωB97M-V is the main method, and each molecule has the spin that is lowest in it. Open shells are unrestricted, and so is a singlet saddle, pair's complex or molecule with a partly filled d shell, where ωB97X-D3(BJ) finds that lower. Those states were tested for stability only in that functional, from which the others start. The d⁰ molecules of Cr, Ru and Os were tested too, unless a doubt says otherwise, but are taken as open shells only where all four functionals prefer that by 8 kJ/mol or more, since exact exchange favours it. Other singlet molecules are restricted and untested. r²SCAN has no exact exchange, and usually puts barriers too low. Spin–orbit coupling is left out, but for the levels of free O, OH and halogen atoms, which are from separate first-order PBE0 runs in our DFT code.", "CCSD(T)": "On restricted Hartree–Fock orbitals with a frozen core, in def2-TZVPP, plus MP2's change on going to def2-QZVPP. It isn't extrapolated to a complete basis. Transition metals' outer s and p shells, and the d shells of Ga to Br and In to I, are correlated in these valence bases with no counterpoise correction, which overbinds their saddles and complexes (by up to 26 kJ/mol, or 39%, in a few tests in MP2).", "thermal_terms": "Ideal gases at 1 bar, of rigid rotors with unscaled harmonic vibrations, each in one conformer. The entropy of modes under about 100 cm⁻¹ is damped by Grimme's formula. All the methods share these terms.", "rates": "Transition-state theory from the free reactants over each saddle, with Eckart's tunnelling. That is in series with their meeting, as hard spheres 5 Å across, and with the products' parting, by detailed balance with such a meeting (or for a single product, with its falling apart at kT/h). They're forward rates, in the limit of high pressure, with any complex in a steady state. An error of 10 kJ/mol changes one eightfold at 300 °C. The shared entropies' error can be tenfold too, and isn't in the spread."}, "known_errors": ["Against measurements on small molecules, ωB97M-V missed three of our five marks. Its reaction enthalpies are off by 7 kJ/mol on average (8%) in 27 cases with no transition metal, which passed, and by 20 (24%) in 14 with one, which missed. Its 16 rates of abstraction are off threefold on average, which passed. Its 12 other rates are off twentyfold, and their changes between like cases by 106%, which missed. The worst are its only two of transition metals: Ti(NMe2)4 with NH3 is ten million times too slow, for no known reason, and Fe(CO)4 with H2, which changes spin, 20,000 times too fast. Its 20 activation energies are off by 7 kJ/mol (42%), which missed. In that order CCSD(T), which lacks that Ti case, is off by 6%, 16%, elevenfold, eightfold and 21%. Four more cases have no calculated rate. Nearly all the rates are of silanes and germanes, and none is of Mo, W, Ru, Rh or Ir, nor of an exchange between centres, a silylation, an addition to an oxo or a transfer of O.", "In 47 random cases with a rate, most of them small, a separate search from other random starts gave one over ten times higher in 1 (2%), by 300,000 times, and over ten times lower in 2.", "DFT refines only the potential's lowest saddle for a stage, unless that fails. "], "molecules": {"SiF4": {"spin": "singlet", "reacting_bonds": ["Si–F 1.57 Å, order 1.20"], "charges_e": ["Si +0.69"], "dipole_D": 0.0, "symmetry_number": 12}, "TiCl4": {"spin": "singlet", "reacting_bonds": ["Ti–Cl 2.16 Å, order 1.20"], "dipole_D": 0.0, "symmetry_number": 12}, "SiClF3": {"spin": "singlet", "reacting_bonds": ["Si–Cl 2.00 Å, order 1.28"], "charges_e": ["Si +0.59"], "dipole_D": 0.63, "symmetry_number": 3}, "TiCl3F": {"spin": "singlet", "reacting_bonds": ["Ti–F 1.73 Å, order 1.03"], "dipole_D": 0.19, "symmetry_number": 3}}, "reaction_enthalpy_at_298_K_kJ_mol": {"ωB97M-V": 26.0, "PW6B95-D3(BJ)": 33.6, "PBE0-D3(BJ)": 29.4, "r²SCAN-D4": 29.6, "CCSD(T)": 44.5, "range": "18.5 kJ/mol, 57% of their mean size", "signs": "agree"}, "of_which_zero_point_kJ_mol": -1.0, "reaction_entropy_at_298_K_J_mol_K": 24.7, "ωB97M-V_reaction_free_energy_at_1_bar_kJ_mol": {"100 °C": 16.6, "200 °C": 14.0, "300 °C": 11.2, "400 °C": 8.4}, "paths": [{"whole_spin": "singlet", "tries": 192, "path": "The lowest found. A lower one may exist.", "stages": [{"saddle_between": "the reactants' complex and the products' complex, by descents in DFT", "imaginary_mode_cm-1": "78i", "enthalpy_over_the_free_reactants_at_298_K_kJ_mol": {"ωB97M-V": 87.9, "PW6B95-D3(BJ)": 85.9, "PBE0-D3(BJ)": 89.9, "r²SCAN-D4": 85.3, "CCSD(T)": 103.5, "range": "18.2 kJ/mol, 20% of their mean size", "signs": "agree"}, "of_which_zero_point_kJ_mol": 2.0, "entropy_at_298_K_J_mol_K": -153.8, "parting": ["Si–F 1.74 Å, order 0.73", "Ti–Cl 2.37 Å, order 0.69"], "forming": ["Si–Cl 2.30 Å, order 0.66", "Ti–F 2.07 Å, order 0.33"], "charge_on_the_first_reactants_atoms_e": -0.15, "structure_Å": "F 0.00 0.00 0.00; Si -0.87 -1.47 0.31; F 0.42 -2.33 0.58; F -2.05 -2.39 0.88; F -1.36 -1.45 -1.19; Ti 0.41 1.33 1.54; Cl 0.03 2.95 0.18; Cl 0.20 2.31 3.45; Cl -1.22 -0.25 2.24; Cl 2.47 0.75 1.54"}]}], "rates": {"°C": [100, 200, 300, 400], "log10_rate_constant_cm3_per_molecule_and_s": {"ωB97M-V": [-26.8, -24.1, -22.3, -21.0], "PW6B95-D3(BJ)": [-26.6, -23.9, -22.1, -20.9], "PBE0-D3(BJ)": [-27.1, -24.3, -22.5, -21.2], "r²SCAN-D4": [-26.5, -23.8, -22.1, -20.8], "CCSD(T)": [-29.0, -25.8, -23.7, -22.2], "range": [2.5, 2.0, 1.6, 1.4]}, "ωB97M-V_log10_chance_per_collision": [-17.3, -14.6, -12.8, -11.6], "ωB97M-V_limited_at_300_°C_by": "a saddle", "ωB97M-V_tunnelling_factor_at_the_highest_saddle": [1.0, 1.0, 1.0, 1.0]}, "run_times": ["search over shapes, conformers and spins, with the learned potential OrbMol-v2, 4 runs (5 atoms): 16 to 21 s each on 4 vCPUs (AMD EPYC, Intel Xeon).", "ωB97X-D3(BJ) relaxations and vibrations, and single points in four functionals, in PySCF, 4 runs (5 atoms): 58 to 186 s each on 8 vCPUs (AMD EPYC).", "search for a reaction's path, with the learned potential OrbMol-v2, 2 runs (10 atoms): 124 to 215 s each on 16 vCPUs (Intel Xeon).", "ωB97X-D3(BJ) saddle search and vibrations, and single points in four functionals, in PySCF (10 atoms): 3,975 s on 16 vCPUs (Intel Xeon).", "CCSD(T) in a triple-zeta basis, and MP2 in that and a quadruple-zeta one, in PySCF (10 atoms): 5,698 s on 32 vCPUs (AMD EPYC).", "CCSD(T) in a triple-zeta basis, and MP2 in that and a quadruple-zeta one, in PySCF, 4 runs (5 atoms): 86 to 423 s each on 8 vCPUs (AMD EPYC)."]}